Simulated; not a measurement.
{"reaction": "Ti(CH3)2Cp2 + SiH2 → Ti(SiH2CH3)(CH3)Cp2", "what": "Insertion in the gas: SiH2 inserts into the Ti–CH3 bond.", "abbreviations": {"Cp": "cyclopentadienyl, C5H5"}, "about": "One reaction of two uncharged molecules in the gas. The first is a precursor for atomic layer or chemical vapour deposition, a fragment of one or the product of its earlier exchanges, and the other a co-reactant, etchant, by-product or radical that it may meet. Such reactions run where doses overlap, and are only analogues of those on a surface. The reaction was listed by rule, so the same pair may react faster in another way, and its molecules may never have been made. Each is taken as a monomer, though some, such as BH3 and many of Al's, dimerise. Formulas show which atoms are joined, and no multiple bonds.", "method": {"program": "PySCF 2.15.1, in Gaussian basis sets with density fitting. Elements beyond Kr have scalar-relativistic core potentials, and lighter ones no relativity.", "search": "The learned potential OrbMol-v2 searched each molecule's shapes, conformers and spins. It sought the path from random guesses with the bonds half made, and by drawing the free molecules together, and followed each saddle down on both sides. Isomers of one complex are taken to interconvert freely.", "structures": "The lowest few forms of each molecule and the lowest path's saddles were relaxed in ωB97X-D3(BJ), in def2-TZVP with def2-SVP on C and H. So were that path's intermediates, and the reactants' complex and the deepest one where the potential binds them by over 34 kJ/mol, in one whole spin. That functional also gave the harmonic vibrations (by finite differences), the dipoles, the Mayer bond orders and the Hirshfeld charges, whose free atoms are spherical, spin-restricted Hartree–Fock ones.", "energies": "Single points on those structures in def2-TZVPD, with no counterpoise correction. ωB97M-V is the main method, and each molecule has the spin that is lowest in it. Open shells are unrestricted, and so is a singlet saddle, pair's complex or molecule with a partly filled d shell, where ωB97X-D3(BJ) finds that lower. Those states were tested for stability only in that functional, from which the others start. The d⁰ molecules of Cr, Ru and Os were tested too, unless a doubt says otherwise, but are taken as open shells only where all four functionals prefer that by 8 kJ/mol or more, since exact exchange favours it. Other singlet molecules are restricted and untested. r²SCAN has no exact exchange, and usually puts barriers too low. Spin–orbit coupling is left out, but for the levels of free O, OH and halogen atoms, which are from separate first-order PBE0 runs in our DFT code.", "thermal_terms": "Ideal gases at 1 bar, of rigid rotors with unscaled harmonic vibrations, each in one conformer. The entropy of modes under about 100 cm⁻¹ is damped by Grimme's formula. All the methods share these terms.", "rates": "Transition-state theory from the free reactants over each saddle, with Eckart's tunnelling. That is in series with their meeting, as hard spheres 5 Å across, and with the products' parting, by detailed balance with such a meeting (or for a single product, with its falling apart at kT/h). They're forward rates, in the limit of high pressure, with any complex in a steady state. An error of 10 kJ/mol changes one eightfold at 300 °C. The shared entropies' error can be tenfold too, and isn't in the spread."}, "known_errors": ["Against measurements on small molecules, ωB97M-V missed three of our five marks. Its reaction enthalpies are off by 7 kJ/mol on average (8%) in 27 cases with no transition metal, which passed, and by 20 (24%) in 14 with one, which missed. Its 16 rates of abstraction are off threefold on average, which passed. Its 12 other rates are off twentyfold, and their changes between like cases by 106%, which missed. The worst are its only two of transition metals: Ti(NMe2)4 with NH3 is ten million times too slow, for no known reason, and Fe(CO)4 with H2, which changes spin, 20,000 times too fast. Its 20 activation energies are off by 7 kJ/mol (42%), which missed. In that order CCSD(T), which lacks that Ti case, is off by 6%, 16%, elevenfold, eightfold and 21%. Four more cases have no calculated rate. Nearly all the rates are of silanes and germanes, and none is of Mo, W, Ru, Rh or Ir, nor of an exchange between centres, a silylation, an addition to an oxo or a transfer of O.", "In 47 random cases with a rate, most of them small, a separate search from other random starts gave one over ten times higher in 1 (2%), by 300,000 times, and over ten times lower in 2.", "DFT refines only the potential's lowest saddle for a stage, unless that fails. "], "molecules": {"Ti(CH3)2Cp2": {"spin": "singlet", "reacting_bonds": ["Ti–C 2.14 Å, order 1.11"], "dipole_D": 1.65, "symmetry_number": 2}, "SiH2": {"spin": "singlet", "dipole_D": 0.27, "symmetry_number": 2}, "Ti(SiH2CH3)(CH3)Cp2": {"spin": "singlet", "reacting_bonds": ["Ti–Si 2.51 Å, order 0.81", "Si–C 1.89 Å, order 1.08"], "dipole_D": 2.97, "symmetry_number": 1}}, "the_parted_bond_in_the_product": "Ti–C 3.79 Å, order 0.02", "reaction_enthalpy_at_298_K_kJ_mol": {"ωB97M-V": -279.4, "PW6B95-D3(BJ)": -291.2, "PBE0-D3(BJ)": -302.8, "r²SCAN-D4": -293.9, "range": "23.4 kJ/mol, 8% of their mean size", "signs": "agree"}, "of_which_zero_point_kJ_mol": 18.6, "reaction_entropy_at_298_K_J_mol_K": -163.0, "ωB97M-V_reaction_free_energy_at_1_bar_kJ_mol": {"100 °C": -218.4, "200 °C": -201.9, "300 °C": -185.5, "400 °C": -169.2}, "paths": [{"whole_spin": "singlet", "tries": 192, "path": "The lowest that one search found. A lower one may exist.", "another_search": "Those tries were in two searches, and the other's path is 2.6 powers of ten slower at 300 °C in ωB97M-V.", "stages": [{"no_barrier": "On the potential the free reactants can fall together into the product with no barrier. ωB97X-D3(BJ) single points at 20 places on that approach, from +5 to -330 kJ/mol over those molecules in their lowest spins, show none over 4 kJ/mol, though one between two of them wouldn't show, and that functional and basis tend to bind more than ωB97M-V does."}], "lowest_complexes_found": [{"what": "the reactants' complex", "enthalpy_over_the_free_reactants_at_298_K_kJ_mol": {"ωB97M-V": -49.9, "PW6B95-D3(BJ)": -64.5, "PBE0-D3(BJ)": -72.8, "r²SCAN-D4": -73.2, "range": "23.3 kJ/mol, 36% of their mean size", "signs": "agree"}, "entropy_at_298_K_J_mol_K": -147.0, "parting": ["Ti–C 2.18 Å, order 0.91"], "forming": ["Ti–Si 4.37 Å, order 0.09", "Si–C 2.34 Å, order 0.43"], "other_bonds_between_the_two": ["H–Si 1.98 Å, order 0.17"], "charge_on_the_first_reactants_atoms_e": 0.26}]}], "rates": {"caution": "Some of these results are doubtful; see the notes after them.", "no_saddle": "The methods enter only by the reaction's free energy, so their agreement says nothing of the rate's error.", "°C": [100, 200, 300, 400], "log10_rate_constant_cm3_per_molecule_and_s": {"hard spheres": [-9.4, -9.3, -9.3, -9.2]}, "ωB97M-V_log10_chance_per_collision": [0.0, 0.0, 0.0, 0.0], "ωB97M-V_limited_at_300_°C_by": "the reactants' meeting, so this is only a ceiling, and the need to line up can make the real rate far lower", "notes_on_the_results": {"caution": ["The other search's path has a saddle, whose enthalpy in ωB97M-V is -30 kJ/mol over the free reactants, and gives a log10 rate constant of -11.8 at 300 °C. The path here may go through as narrow a pass, whose entropy its ceiling leaves out, so the real rate may be as low as that."]}}, "doubts": ["A single product has to lose its energy in collisions, so at a reactor's low pressure the rate can be far lower, or the product may fall apart in another way.", "Some of these results are doubtful; see the notes after them."], "notes_on_the_results": {"doubts": ["The other search's path has a saddle, whose enthalpy in ωB97M-V is -30 kJ/mol over the free reactants, and gives a log10 rate constant of -11.8 at 300 °C. The path here may go through as narrow a pass, whose entropy its ceiling leaves out, so the real rate may be as low as that."]}, "run_times": ["search over shapes, conformers and spins, with the learned potential OrbMol-v2, 2 runs (29 to 32 atoms): 132 to 190 s each on 16 vCPUs (AMD EPYC, Intel Xeon).", "ωB97X-D3(BJ) relaxations and vibrations, and single points in four functionals, in PySCF (29 atoms): 4,002 s on 8 vCPUs (AMD EPYC).", "search over shapes, conformers and spins, with the learned potential OrbMol-v2 (3 atoms): 13 s on 4 vCPUs (Intel Xeon).", "ωB97X-D3(BJ) relaxations and vibrations, and single points in four functionals, in PySCF (3 atoms): 13 s on 4 vCPUs (AMD EPYC).", "ωB97X-D3(BJ) relaxations and vibrations, and single points in four functionals, in PySCF (32 atoms): 4,331 s on 16 vCPUs (AMD EPYC).", "search for a reaction's path, with the learned potential OrbMol-v2, 2 runs (32 atoms): 1,364 to 1,517 s each on 16 vCPUs (AMD EPYC, Intel Xeon).", "ωB97X-D3(BJ) saddle search and vibrations, and single points in four functionals, in PySCF (32 atoms): 4,807 s on 16 vCPUs (AMD EPYC).", "ωB97X-D3(BJ) relaxation of a complex, its vibrations, and single points in four functionals, in PySCF, 2 runs (32 atoms): 4,504 to 4,765 s each on 16 vCPUs (AMD EPYC).", "ωB97X-D3(BJ) single points along a path, in PySCF (32 atoms): 542 s on 16 vCPUs (AMD EPYC)."]}